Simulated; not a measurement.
{"material": "Amm2 BaTiO₃(010) on Pm-3m TlCl(100)", "family": "junctions of semiconductors and insulators", "design": {"substrate": "TlCl", "film": "BaTiO3 Amm2", "fit": 1}, "method": "One abrupt interface between two stoichiometric slabs in vacuum, at 0 K, with the film strained to the substrate. Indices are on the axes of each space group's standard setting. Each crystal was relaxed beforehand in r²SCAN+rVV10 in VASP. The learned potential PET-MAD ranked its faces and endings, and with D3 chose the arrangement, and but for magnetic metals and some other magnets set the film's thinning and inner displacements and each slab's far face, which DFT holds as they are. r²SCAN+rVV10 in our DFT code (PAW, 480 eV, dipole correction) relaxed up to 6 Å on each side of the interface, and the same atoms of each slab alone, for up to three pairs of endings. The values are those of the pair with the highest work of separation less the cost of its two cuts, which is the potential's less what the bare slabs gain in DFT. Band edges are those of the unstrained bulk crystals in HSE06, plus any spin–orbit shift, lined up by the atoms' potentials in each slab's middle, and followed to the interface along any field there. The spin–orbit shifts of TlCl are HSE06's own, on that build. They're how far the whole zone's edges move, against the mean potential, when the coupling is turned on. The spin–orbit shifts of BaTiO₃ are from r²SCAN in VASP.", "check_against_measurements": {"summary": "The valence offsets were compared with published measurements on 103 pairs, whatever face was measured, and the conduction offsets on 40, many of them derived from measured gaps. They were 0.91 and 0.93 eV off (root mean square). Half of the valence offsets were within 0.38 eV, but 19 missed by over 1 eV, and the worst by 3.9 eV. Sorted afterwards, those with a face that is said to be made neutral by a partly filled plane, or with a warning of a field, did no better than predicting no change, and those with a gap of over 6 eV were about 1.2 eV off. The work and the dipole are unchecked. About a fifth of the library was added after this comparison: most of its magnets, ordered alloys and semimetals, every crystal of over 24 atoms, and those with Pr, Nd or a noble gas.", "properties": {"valence offset": {"bar": "missed, with a mean error in a change of 0.92 eV, against a bar of 0.35 and 1.76 for predicting no change", "least_change_taken_as_resolved": "0.95 eV"}, "conduction offset": {"bar": "missed, with a mean error in a change of 0.70 eV, against a bar of 0.35 and 1.42 for predicting no change", "least_change_taken_as_resolved": "0.95 eV"}}}, "warnings": ["Nothing tests how far the two crystals would react in time, or whether this interface could be grown. Other faces, endings or oxygen contents can give very different values."], "caution": "Some of these results are doubtful; see the notes after them.", "substrate": {"formula": "TlCl", "space_group": "Pm-3m", "lattice_lengths_A": [3.796, 3.796, 3.796], "face": "(100)", "cells_in_the_ending": 2, "outer_planes_before_relaxing": "Tl, Cl₂ at 1.9 Å", "on_the_relaxed_bare_face": "each element's outermost atom lies at a depth of 0.0 Å for Tl and 1.5 Å for Cl", "hse06_gap_eV": 2.22, "r2scan_rvv10_gap_without_spin_orbit_coupling_eV": 2.37, "spin_orbit_coupling_included": true, "bare_ionisation_energy_eV": 5.13, "bare_electron_affinity_eV": 2.91}, "film": {"formula": "BaTiO3", "space_group": "Amm2", "lattice_lengths_A": [3.972, 5.668, 5.683], "face": "(010)", "cells_in_the_ending": 1, "outer_planes_before_relaxing": "O, BaTiO at 1.4 Å, O₂ at 2.8 Å (the cut goes through a plane of O₂, and leaves it partly filled, with O)", "on_the_relaxed_bare_face": "each element's outermost atom lies at a depth of 0.0 Å for O, 1.1 Å for Ba and 1.2 Å for Ti", "note": "The lattice lengths are the unstrained crystal's, and the bare levels the strained film's.", "hse06_gap_eV": 3.52, "r2scan_rvv10_gap_without_spin_orbit_coupling_eV": 2.44, "spin_orbit_coupling_included": true, "bare_ionisation_energy_eV": 7.18, "bare_electron_affinity_eV": 3.66}, "fit": "4 cells of BaTiO₃(010) on 6 of TlCl(100), with [100] along [001], in 86.5 Å² and 200 atoms; the film is strained by +0.2% and −4.4% in the plane and +2.3% along its normal", "values": {"valence_offset_eV": -2.01, "conduction_offset_eV": -0.72, "work_of_separation_J_per_m2": 0.24, "shortest_distance_across_A": 2.8, "interface_dipole_eV": 0.03, "alignment": "staggered (type II), with the lower conduction edge in BaTiO₃ and the higher valence edge in TlCl"}, "standard_errors": {}, "definitions": {"valence_offset_eV": "The film's valence edge less the substrate's.", "conduction_offset_eV": "The film's conduction edge less the substrate's.", "work_of_separation_J_per_m2": "The energy to part the interface into two relaxed slabs, with the film still strained.", "shortest_distance_across_A": "The shortest distance between an atom of the substrate and one of the film.", "interface_dipole_eV": "How far joining raises the film's levels against the substrate's, from where a common vacuum level puts them."}, "search": ["the learned potential PET-MAD, with D3's dispersion, relaxed 32 placings, and has a work of separation of 0.23 J/m² for this one", "TlCl(100) is made neutral by a partly filled outer plane, and ends, before relaxing and in 2 cells of its face, in Tl, Cl₂ at 1.9 Å", "BaTiO₃ ends, before relaxing and in one cell of its face, in O, BaTiO at 1.4 Å, O₂ at 2.8 Å (the cut goes through a plane of O₂, and leaves it partly filled, with O)"], "other_endings": [], "bonding": "shortest distance across 2.80 Å (O–Tl, the film's atom first); contacts within 1.17 times their covalent radii and 0.7 Å of both atoms' shortest: Ba–Tl 1.2 per nm² at 3.68 Å", "structure": {"cell_A": [[0.0, 7.592, 0.0], [-11.389, -3.796, 0.0], [0.0, 0.0, 53.76]], "symbols": "Tl Cl Cl Tl Tl Cl Cl Tl Tl Cl Cl Tl Tl Cl Cl Tl Tl Cl Cl Tl Tl Cl Cl Tl Tl Cl Cl Tl Tl Cl Cl Tl Tl Cl Cl Tl Tl Cl Cl Tl Tl Cl Cl Tl Tl Cl Cl Tl Tl Cl Cl Tl Tl Cl Cl Tl Tl Cl Cl Tl O Ba Ti O O O Ba Ti O O O Ba Ti O O O Ba Ti O O O Ba Ti O O O Ba Ti O O O Ba Ti O O O Ba Ti O O O Ba Ti O O O Ba Ti O O O Ba Ti O O O Ba Ti O O O Ba Ti O O O Ba Ti O O O Ba Ti O O O Ba Ti O O O Ba Ti O O O Ba Ti O O O Ba Ti O O O Ba Ti O O O Ba Ti O O O Ba Ti O O O Ba Ti O O O Ba Ti O O O Ba Ti O O O Ba Ti O O O Ba Ti O O O Ba Ti O O", "substrate_atoms": 60, "positions_from_the_learned_potential_A": [[-7.59, -0.0, 6.73], [-9.49, -1.9, 8.22], [-5.69, -1.89, 8.22], [-7.59, 0.0, 10.44], [-7.59, 3.8, 9.91], [-9.49, -1.9, 12.12], [-5.69, 5.69, 12.12], [-7.59, -0.0, 14.02], [-7.59, 3.8, 14.02], [-9.49, -1.9, 15.91], [-5.69, 5.69, 15.91], [-7.59, -0.0, 17.81], [-7.59, 3.8, 17.81], [-9.44, -1.89, 19.69], [-5.71, 5.68, 19.68], [-7.61, 0.19, 22.12], [-7.56, 3.94, 21.46], [-9.56, -1.77, 23.62], [-5.69, 5.68, 23.4], [-7.66, 3.83, 25.05], [-11.39, 3.79, 6.73], [-1.9, 5.69, 8.22], [-9.48, 1.91, 8.22], [-0.0, 0.0, 10.44], [-11.39, 0.0, 9.91], [-1.9, 5.69, 12.12], [-9.49, 1.9, 12.12], [0.0, 0.0, 14.02], [-0.0, 3.8, 14.02], [-1.9, 5.69, 15.91], [-9.49, 1.9, 15.91], [0.0, 0.0, 17.81], [-0.0, 3.8, 17.81], [-1.92, 5.69, 19.65], [-9.49, 1.92, 19.69], [-11.32, -3.76, 21.88], [-11.35, 0.0, 21.38], [-1.83, 5.58, 23.4], [-9.67, 1.98, 23.75], [-0.22, 3.85, 25.05], [-3.79, 3.79, 6.73], [-5.7, 1.89, 8.22], [-1.89, 1.91, 8.22], [-3.8, 3.8, 10.44], [-3.8, 0.0, 9.91], [-5.69, 1.9, 12.12], [-1.9, 1.9, 12.12], [-3.8, 3.8, 14.02], [-3.8, -0.0, 14.02], [-5.69, 1.9, 15.91], [-1.9, 1.9, 15.91], [-3.8, 3.8, 17.81], [-3.8, -0.0, 17.81], [-5.72, 1.9, 19.72], [-1.89, 1.89, 19.67], [-3.82, 3.65, 21.9], [-3.86, -0.08, 21.41], [-5.56, 1.9, 23.79], [-1.82, 1.86, 23.6], [-3.58, -0.11, 24.96], [-8.69, -2.44, 47.03], [-10.1, -0.55, 45.93], [-7.48, -2.44, 45.79], [-7.01, -0.55, 45.92], [-8.6, -2.45, 44.37], [-5.69, 5.15, 44.37], [-7.24, -0.55, 42.9], [-4.51, 5.15, 42.96], [-9.97, -0.55, 42.94], [-5.72, 5.14, 41.53], [-8.57, -2.45, 41.45], [-10.1, -0.54, 40.04], [-7.35, -2.42, 40.04], [-7.12, -0.54, 40.04], [-8.57, -2.45, 38.63], [-5.72, 5.14, 38.55], [-7.26, -0.54, 37.14], [-4.5, 5.17, 37.14], [-9.97, -0.54, 37.14], [-5.72, 5.14, 35.74], [-8.57, -2.45, 35.65], [-10.1, -0.54, 34.24], [-7.35, -2.42, 34.24], [-7.12, -0.54, 34.24], [-8.57, -2.43, 32.85], [-5.74, 5.15, 32.72], [-7.24, -0.53, 31.39], [-4.51, 5.15, 31.33], [-9.97, -0.54, 31.32], [-5.69, 5.13, 29.89], [-8.59, -2.45, 29.93], [-10.07, -0.53, 28.34], [-7.45, -2.44, 28.54], [-7.0, -0.54, 28.4], [-8.66, -2.44, 27.27], [-3.0, 5.15, 47.03], [-4.41, -0.55, 45.93], [-1.78, 5.15, 45.79], [-1.32, 7.05, 45.92], [-2.9, 5.15, 44.37], [-11.39, 1.35, 44.37], [-1.55, 7.05, 42.9], [-10.2, 1.35, 42.96], [-4.28, -0.55, 42.94], [-0.03, 5.14, 41.53], [-2.88, 5.14, 41.45], [-4.41, -0.54, 40.04], [-1.65, 5.17, 40.04], [-1.43, 7.05, 40.04], [-2.88, 5.14, 38.63], [-0.03, 5.14, 38.55], [-1.56, 7.05, 37.14], [-10.2, 1.37, 37.14], [-4.27, -0.54, 37.14], [-0.03, 5.14, 35.74], [-2.88, 5.14, 35.65], [-4.41, -0.54, 34.24], [-1.65, 5.17, 34.24], [-1.43, 7.05, 34.24], [-2.88, 5.16, 32.84], [-0.05, 5.15, 32.72], [-1.55, 7.05, 31.39], [-10.2, 1.36, 31.32], [-4.28, -0.54, 31.31], [-11.38, 1.37, 29.89], [-2.9, 5.15, 29.9], [-4.39, -0.54, 28.45], [-1.76, 5.16, 28.49], [-1.3, 7.06, 28.36], [-2.95, 5.17, 27.22], [-8.69, 1.35, 47.03], [-10.1, 3.25, 45.93], [-7.48, 1.35, 45.79], [-7.01, 3.25, 45.92], [-8.6, 1.35, 44.37], [-5.69, 1.35, 44.37], [-7.24, 3.25, 42.9], [-4.51, 1.35, 42.96], [-9.97, 3.25, 42.94], [-5.72, 1.35, 41.53], [-8.57, 1.35, 41.45], [-10.1, 3.26, 40.04], [-7.35, 1.37, 40.04], [-7.12, 3.25, 40.04], [-8.57, 1.35, 38.63], [-5.72, 1.35, 38.55], [-7.26, 3.26, 37.14], [-4.5, 1.37, 37.14], [-9.97, 3.25, 37.14], [-5.72, 1.35, 35.74], [-8.57, 1.35, 35.65], [-10.1, 3.26, 34.24], [-7.35, 1.37, 34.24], [-7.12, 3.25, 34.24], [-8.57, 1.36, 32.85], [-5.74, 1.36, 32.72], [-7.25, 3.26, 31.39], [-4.5, 1.37, 31.32], [-9.97, 3.26, 31.34], [-5.68, 1.39, 29.89], [-8.59, 1.37, 29.91], [-10.09, 3.24, 28.31], [-7.44, 1.37, 28.51], [-6.99, 3.27, 28.34], [-8.64, 1.37, 27.25], [-3.0, 1.35, 47.03], [-4.41, 3.25, 45.93], [-1.78, 1.35, 45.79], [-1.32, 3.25, 45.92], [-2.9, 1.35, 44.37], [-11.39, -2.45, 44.37], [-1.55, 3.25, 42.9], [-10.2, -2.44, 42.96], [-4.28, 3.25, 42.94], [-0.03, 1.35, 41.53], [-2.88, 1.35, 41.45], [-4.41, 3.26, 40.04], [-1.65, 1.37, 40.04], [-1.43, 3.25, 40.04], [-2.88, 1.35, 38.63], [-0.03, 1.35, 38.55], [-1.56, 3.26, 37.14], [-10.2, -2.42, 37.14], [-4.27, 3.25, 37.14], [-0.03, 1.35, 35.74], [-2.88, 1.35, 35.65], [-4.41, 3.26, 34.24], [-1.65, 1.37, 34.24], [-1.43, 3.25, 34.24], [-2.88, 1.35, 32.85], [-0.05, 1.36, 32.71], [-1.55, 3.26, 31.38], [-10.2, -2.44, 31.32], [-4.26, 3.26, 31.35], [-11.38, -2.44, 29.88], [-2.89, 1.36, 29.92], [-4.39, 3.26, 28.22], [-1.75, 1.36, 28.51], [-1.31, 3.26, 28.37], [-2.96, 1.36, 27.25]], "relaxed_positions_A": [[-7.59, -0.0, 6.73], [-9.49, -1.9, 8.22], [-5.69, -1.89, 8.22], [-7.59, 0.0, 10.44], [-7.59, 3.8, 9.91], [-9.49, -1.9, 12.12], [-5.69, 5.69, 12.12], [-7.59, 0.0, 14.02], [-7.59, 3.8, 14.02], [-9.49, -1.9, 15.91], [-5.69, 5.69, 15.91], [-7.59, 0.0, 17.81], [-7.59, 3.8, 17.81], [-9.42, -1.9, 19.72], [-5.7, 5.67, 19.73], [-7.59, 0.11, 22.13], [-7.57, 3.88, 21.44], [-9.6, -1.78, 23.64], [-5.7, 5.63, 23.52], [-7.73, 3.79, 25.01], [-11.39, 3.79, 6.73], [-1.9, 5.69, 8.22], [-9.48, 1.91, 8.22], [-0.0, 0.0, 10.44], [-11.39, 0.0, 9.91], [-1.9, 5.69, 12.12], [-9.49, 1.9, 12.12], [0.0, 0.0, 14.02], [0.0, 3.8, 14.02], [-1.9, 5.69, 15.91], [-9.49, 1.9, 15.91], [0.0, 0.0, 17.81], [0.0, 3.8, 17.81], [-1.92, 5.69, 19.68], [-9.48, 1.92, 19.71], [-11.35, -3.74, 21.8], [-11.33, 0.01, 21.36], [-1.81, 5.57, 23.37], [-9.66, 1.95, 23.62], [-0.2, 3.9, 25.02], [-3.79, 3.79, 6.73], [-5.7, 1.89, 8.22], [-1.89, 1.91, 8.22], [-3.8, 3.8, 10.44], [-3.8, 0.0, 9.91], [-5.69, 1.9, 12.12], [-1.9, 1.9, 12.12], [-3.8, 3.8, 14.02], [-3.8, 0.0, 14.02], [-5.69, 1.9, 15.91], [-1.9, 1.9, 15.91], [-3.8, 3.8, 17.81], [-3.8, 0.0, 17.81], [-5.71, 1.88, 19.77], [-1.91, 1.88, 19.7], [-3.84, 3.63, 21.93], [-3.86, -0.11, 21.39], [-5.6, 1.83, 23.85], [-1.79, 1.89, 23.62], [-3.52, -0.12, 24.92], [-8.68, -2.44, 47.01], [-10.09, -0.54, 45.9], [-7.46, -2.44, 45.76], [-7.0, -0.54, 45.89], [-8.59, -2.44, 44.34], [-5.68, 5.15, 44.35], [-7.23, -0.54, 42.88], [-4.49, 5.16, 42.93], [-9.96, -0.54, 42.92], [-5.71, 5.15, 41.51], [-8.56, -2.44, 41.42], [-10.09, -0.53, 40.01], [-7.33, -2.42, 40.01], [-7.11, -0.54, 40.01], [-8.56, -2.44, 38.61], [-5.71, 5.15, 38.52], [-7.24, -0.53, 37.11], [-4.49, 5.18, 37.11], [-9.95, -0.54, 37.11], [-5.71, 5.15, 35.71], [-8.56, -2.44, 35.62], [-10.09, -0.53, 34.21], [-7.33, -2.42, 34.22], [-7.11, -0.54, 34.22], [-8.57, -2.43, 32.83], [-5.73, 5.16, 32.7], [-7.23, -0.52, 31.35], [-4.5, 5.15, 31.3], [-9.96, -0.53, 31.31], [-5.69, 5.14, 29.87], [-8.58, -2.44, 29.92], [-10.08, -0.52, 28.32], [-7.46, -2.43, 28.5], [-7.01, -0.53, 28.38], [-8.69, -2.43, 27.26], [-2.98, 5.16, 47.01], [-4.4, -0.54, 45.9], [-1.77, 5.16, 45.76], [-1.3, 7.05, 45.89], [-2.89, 5.15, 44.34], [-11.37, 1.36, 44.35], [-1.54, 7.05, 42.88], [-10.19, 1.36, 42.93], [-4.26, -0.54, 42.92], [-0.02, 5.15, 41.51], [-2.86, 5.15, 41.42], [-4.39, -0.53, 40.01], [-1.64, 5.18, 40.01], [-1.41, 7.06, 40.01], [-2.86, 5.15, 38.61], [-0.01, 5.15, 38.52], [-1.55, 7.06, 37.11], [-10.18, 1.38, 37.11], [-4.26, -0.54, 37.11], [-0.02, 5.15, 35.71], [-2.86, 5.15, 35.62], [-4.39, -0.53, 34.21], [-1.64, 5.18, 34.22], [-1.41, 7.06, 34.22], [-2.87, 5.17, 32.83], [-0.03, 5.16, 32.7], [-1.54, 7.06, 31.35], [-10.19, 1.37, 31.3], [-4.28, -0.53, 31.3], [-11.38, 1.37, 29.87], [-2.9, 5.16, 29.89], [-4.41, -0.54, 28.41], [-1.76, 5.16, 28.47], [-1.31, 7.06, 28.36], [-2.97, 5.19, 27.22], [-8.68, 1.36, 47.01], [-10.09, 3.26, 45.9], [-7.46, 1.36, 45.76], [-7.0, 3.26, 45.89], [-8.59, 1.36, 44.34], [-5.68, 1.36, 44.35], [-7.23, 3.26, 42.88], [-4.49, 1.36, 42.93], [-9.96, 3.26, 42.92], [-5.71, 1.35, 41.51], [-8.56, 1.35, 41.42], [-10.09, 3.26, 40.01], [-7.33, 1.38, 40.01], [-7.11, 3.26, 40.01], [-8.56, 1.35, 38.61], [-5.71, 1.35, 38.52], [-7.24, 3.26, 37.11], [-4.49, 1.38, 37.11], [-9.95, 3.26, 37.11], [-5.71, 1.35, 35.71], [-8.56, 1.35, 35.62], [-10.09, 3.26, 34.21], [-7.33, 1.38, 34.22], [-7.11, 3.26, 34.22], [-8.57, 1.37, 32.83], [-5.73, 1.36, 32.7], [-7.23, 3.26, 31.35], [-4.49, 1.38, 31.3], [-9.97, 3.26, 31.32], [-5.68, 1.39, 29.87], [-8.59, 1.38, 29.89], [-10.1, 3.26, 28.3], [-7.46, 1.37, 28.47], [-7.0, 3.28, 28.33], [-8.67, 1.38, 27.23], [-2.98, 1.36, 47.01], [-4.4, 3.26, 45.9], [-1.77, 1.36, 45.76], [-1.3, 3.26, 45.89], [-2.89, 1.36, 44.34], [-11.37, -2.44, 44.35], [-1.54, 3.26, 42.88], [-10.19, -2.44, 42.93], [-4.26, 3.26, 42.92], [-0.02, 1.35, 41.51], [-2.86, 1.35, 41.42], [-4.39, 3.26, 40.01], [-1.64, 1.38, 40.01], [-1.41, 3.26, 40.01], [-2.86, 1.35, 38.61], [-0.01, 1.35, 38.52], [-1.55, 3.26, 37.11], [-10.18, -2.42, 37.11], [-4.26, 3.26, 37.11], [-0.02, 1.35, 35.71], [-2.86, 1.35, 35.62], [-4.39, 3.26, 34.21], [-1.64, 1.38, 34.22], [-1.41, 3.26, 34.22], [-2.87, 1.36, 32.83], [-0.04, 1.37, 32.7], [-1.54, 3.27, 31.34], [-10.19, -2.43, 31.3], [-4.26, 3.27, 31.33], [-11.38, -2.43, 29.87], [-2.89, 1.37, 29.91], [-4.4, 3.27, 28.19], [-1.76, 1.37, 28.5], [-1.33, 3.26, 28.38], [-2.98, 1.36, 27.24]], "largest_force_eV_per_A": 0.031}, "notes_on_the_results": {"warnings": ["TlCl's bare levels, and so the dipole, are those of its partly filled plane, and may be far from a real surface's. So may the line-up, where the crystals hardly bond.", "In the slab of BaTiO₃, the elements' potentials have shifted from the bulk's by amounts that differ by 0.43 eV, and their mean places its edges.", "BaTiO₃'s bare levels, and so the dipole, are those of its partly filled plane, and may be far from a real surface's. So may the line-up, where the crystals hardly bond.", "The comparison with measurements had no search of the whole zone, and took every spin–orbit shift from r²SCAN, so it doesn't test how the edges of TlCl are found here."]}, "run_times": ["structure search with the learned potential PET-MAD and D3 (200 atoms): 534 s on 16 vCPUs (AMD EPYC).", "r²SCAN+rVV10 potentials and edges of a bulk crystal in our DFT code, 2 runs (2 to 5 atoms): 4 to 17 s each on 16 vCPUs (AMD EPYC, Intel Xeon).", "HSE06 band edges of a bulk crystal in our DFT code, 2 runs (2 to 5 atoms): 4 to 19 s each on 16 vCPUs (AMD EPYC, Intel Xeon).", "r²SCAN+rVV10 relaxation of a slab in our DFT code, 3 runs (60 to 200 atoms): 117 to 1,212 s each on 16 vCPUs (Intel Xeon).", "r²SCAN+rVV10 single point of a slab in our DFT code, 3 runs (60 to 200 atoms): 20 to 484 s each on 16 vCPUs (AMD EPYC, Intel Xeon).", "HSE06 band edges of TlCl, at listed points and over the zone, in our DFT code (2 atoms): 6 s on 16 vCPUs (AMD EPYC).", "HSE06 band edges of TlCl over the zone, without and with spin–orbit coupling, each started from r²SCAN, in our DFT code (2 atoms): 19 s on 16 vCPUs (Intel Xeon).", "HSE06 band edges of BaTiO₃, at listed points and over the zone, in our DFT code (5 atoms): 12 s on 16 vCPUs (Intel Xeon)."]}